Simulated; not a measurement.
{"property": "structure and energy of a dislocation's core", "host": "ZnTe", "host_structure": "zinc-blende", "dislocation": "Lomer edge dislocation", "burgers_vector": "1/2⟨110⟩, 4.32 Å long", "line": "⟨110⟩", "glide_plane": "{001}", "form": "another bonding, which relaxed from the start '5/7 ring' (rings as seen along the line)", "series": "The Lomer edge dislocation by host and by form, and the dislocations of ZnTe.", "cell": "A periodic cell of 280 atoms, 8.6 Å long along the line, has two straight dislocations of opposite sign. Each lies 21 Å from the nearest other, and the cell was strained to cancel its mean stress, except along the line. The two cores are chemically unlike, and can carry opposite charges, which shifts each one's electrostatic potential.", "method": "Plane-wave PAW DFT, at 0 K, with no vibrations or spin–orbit coupling. Every run has a cutoff of 330 eV (the middle of its fade, and below the program's default for many elements), with the DFT code's larger frozen core for Te, and Gaussian smearing of 0.01 eV. r²SCAN relaxed the structures, at its own lattice. The values in HSE06 and a dielectric-dependent r²SCAN hybrid (12.7% exact exchange, which is 1/ε∞ in r²SCAN) are single points on those. Each supercell's energy follows the DFT code's search for lower electronic states, magnetic ones included. Forces are under 0.005 eV/Å on a 1×1×2 k-mesh that is shifted by a quarter step. The final energies and bands are on Γ-centred meshes, of 1×1×6 in r²SCAN, and 1×1×4 in HSE06 and the dielectric-dependent r²SCAN hybrid.", "search": "Classical potentials, fitted to other crystals of this sort or to this one, relaxed 2848 starts from elasticity, some after heating. DFT relaxed 3 of their low or well-known forms. The learned potential PET-MAD then relaxed 320 random leaps from the lowest, and DFT relaxed 3 of its other forms. Only neutral, stoichiometric cells of this period were tried.", "definition": "Energies are for each Å of one dislocation, as the mean of the two. The excess is over the same atoms in the perfect crystal, and depends on this cell. The core's energy is that less the array's anisotropic elastic energy, such that a lone dipole of width d along x has 2 E_core + 2 K ln(d/b). So it depends on the choice of b as the core's radius. The excess volume is the cell's over the crystal's for the same atoms, at the crystal's length along the line. It includes the change that would cancel the relaxation's leftover stress, by linear elasticity. Forms are compared by the core's energy, with r²SCAN's elastic energies in every method.", "known_errors": "This kind of calculation missed its check against measurements. Only 4 of 11 HSE06 level depths were within a factor of 1.5 (median error 61%), and those of partials in CdTe, ZnSe and GaN, which charge each other in these cells, were 680–850% too deep. r²SCAN matched 9 of 11 imaged forms, no better than guessing, missing AlN's edge and GaN's mixed core. Two spacings in CdTe were 1% and 11% too wide. Energies and bond lengths are unchecked. For the lowest forms of 12 partials and Lomer dislocations, a cell with 1.8 times the atoms changed the core's energy by 0.005 eV/Å (2%) on average, and the array's HSE06 gap by 0.05 eV (5%). Split and metallic cores can change several times as much. In 19 random cases, twice as many leaps from another seed found a lower form twice, by up to 0.015 eV/Å (4%), and once missed the first search's, by 0.07 eV/Å (12%). In 58 tests of r²SCAN, PBEsol and RPBE on small cells, these settings gave forces within 0.5% of those at 600 eV with the default cores.", "doubts": ["Some of these results are doubtful; see the notes after them."], "excess_energy_eV_per_ang": {"r²SCAN": 0.893, "HSE06": 0.873, "dielectric-dependent r²SCAN hybrid": 0.919}, "in_r²SCAN": {"core_energy_eV_per_ang": 0.338, "elastic_energy_eV_per_ang": 0.555, "prefactor_K_eV_per_ang": 0.354, "excess_volume_ang3_per_ang": 5.0, "crystal": {"lattice_ang": {"a": 6.115}, "stiffness_GPa": {"C11": 72, "C12": 39, "C44": 34}}}, "forms": {"energy_over_r²SCAN's_lowest_form_eV_per_ang": {"another bonding, which relaxed from the start '5/7 ring' (rings as seen along the line)": {"r²SCAN": 0.0, "HSE06": 0.0, "dielectric-dependent r²SCAN hybrid": 0.0}}, "caution": "Some of these results are doubtful; see the notes after them.", "notes_on_the_results": {"caution": ["The forms' two cores ended from 22 to 26 Å apart along x. The elastic term makes up for that only roughly: one 60° core of Si differed by 0.06 eV/Å (18%) between 17 and 21 Å."]}}, "Kohn_Sham_levels": {"about": "In eV above the perfect crystal's valence edge, as the potential at the atoms farthest from the cores places it, and at the mesh's k-points. They include the shifts from the array's strain. Where has_gap is false, bands overlap or are partly filled. bands has up to four filled and four empty ones that reach into the gap (in a magnetic cell each is one spin's), each as its lowest and highest level, its filling, and at its end nearest mid-gap its shares within 2.3 bonds of the Te core and the Zn core (where an even spread gives 0.12).", "r²SCAN": {"crystal's_gap": 1.8, "highest_filled_level": 0.84, "lowest_empty_level": 1.01, "has_gap": true}, "HSE06": {"crystal's_gap": 2.24, "highest_filled_level": 0.92, "lowest_empty_level": 1.42, "has_gap": true, "bands": [[-0.16, 0.16, 1.0, 0.05, 0.14], [-0.14, 0.22, 1.0, 0.06, 0.13], [0.29, 0.39, 1.0, 0.0, 0.87], [0.9, 0.92, 1.0, 0.82, 0.0], [1.42, 1.45, 0.0, 0.83, 0.0], [1.72, 2.37, 0.0, 0.34, 0.1], [2.13, 2.4, 0.0, 0.23, 0.39]]}, "dielectric-dependent r²SCAN hybrid": {"crystal's_gap": 2.5, "highest_filled_level": 0.92, "lowest_empty_level": 1.58, "has_gap": true}}, "structure_in_r²SCAN": {"about": "z is along the line, and y normal to {001}. The atoms nearest to a core are given as element, x, y and z in Å from its middle, and Löwdin charge in e (less the cell's mean). Atoms count as bonded within 1.2 times the crystal's bond, and like ones that share no unlike neighbour within 1.22 times their covalent radii's sum and 1.4 bonds (1.5 if both lack a neighbour). A core is named after the element of most of its oddly bonded atoms.", "cell_ang": [[21.52, -21.73, -2.16], [21.52, 21.73, 2.16], [0.0, 0.0, 8.65]], "Te core": {"period_ang": 8.65, "in_8.65_ang_of_line": {"rings_of_3_4_5_or_7_atoms": {"5": 2, "7": 2}, "atoms_without_their_four_usual_neighbours": {"Te bonded to 1 Te and 3 Zn": 2, "Te bonded to 3 Zn": 2}}, "shortest_and_longest_bonds_ang": {"Zn–Te": [2.52, 2.92], "Te–Te": [2.9, 2.9]}, "least_and_greatest_bond_angle_deg": [89, 125], "least_and_greatest_Voronoi_volume_percent_over_the_crystal's": [-8.3, 21.5], "electron's_potential_energy_around_it_over_the_far_atoms'_eV": -0.04, "atoms": ["Te -1.45 2.30 0.00 -0.62", "Te 1.45 2.30 0.00 -0.63", "Zn 0.00 -2.74 6.47 1.01", "Zn 0.00 -2.75 2.18 1.01", "Te 1.71 2.19 4.33 -1.02", "Te -1.71 2.19 4.33 -1.02", "Te -2.54 -1.32 2.20 -1.03", "Te -2.54 -1.32 6.45 -1.03", "Te 2.54 -1.32 6.45 -1.03", "Te 2.54 -1.32 2.20 -1.03", "Zn -2.97 0.09 0.00 1.03", "Zn 2.97 0.09 0.00 1.03", "Zn -3.28 0.22 4.33 1.04", "Zn 3.29 0.22 4.32 1.04", "Zn -1.96 3.68 2.27 1.05", "Zn 1.97 3.68 2.27 1.05", "Zn -1.96 3.68 6.38 1.05", "Zn 1.97 3.68 6.38 1.05", "Te 0.00 -4.32 0.00 -1.02", "Te 0.00 -4.35 4.33 -1.02"]}, "Zn core": {"period_ang": 8.65, "in_8.65_ang_of_line": {"rings_of_3_4_5_or_7_atoms": {"5": 2, "7": 2}, "atoms_without_their_four_usual_neighbours": {"Zn bonded to 3 Te": 2, "Zn bonded to 3 Te and 1 Zn": 2}}, "shortest_and_longest_bonds_ang": {"Zn–Te": [2.53, 2.88], "Zn–Zn": [2.33, 2.33]}, "least_and_greatest_bond_angle_deg": [81, 140], "least_and_greatest_Voronoi_volume_percent_over_the_crystal's": [-8.4, 21.8], "electron's_potential_energy_around_it_over_the_far_atoms'_eV": 0.04, "atoms": ["Zn -1.16 -1.06 8.65 0.70", "Zn 1.17 -1.06 0.00 0.70", "Zn -2.08 -1.68 4.32 1.00", "Zn 2.08 -1.68 4.32 1.00", "Te -3.12 0.65 4.32 -1.06", "Te 3.12 0.65 4.32 -1.06", "Te -3.17 0.60 8.65 -1.05", "Te 3.18 0.60 8.65 -1.05", "Zn -2.59 2.10 2.12 1.03", "Zn -2.59 2.10 6.53 1.03", "Zn 2.60 2.10 6.53 1.03", "Zn 2.60 2.10 2.12 1.03", "Te 0.00 3.35 6.50 -1.02", "Te 0.00 3.35 2.15 -1.02", "Te -1.98 -2.75 2.04 -1.08", "Te -1.98 -2.75 6.61 -1.08", "Te 1.98 -2.75 6.61 -1.08", "Te 1.98 -2.75 2.04 -1.08", "Zn 0.00 -4.39 6.46 1.07", "Zn 0.00 -4.39 2.18 1.07", "Zn 0.00 4.99 4.32 1.02", "Zn 0.00 5.00 8.65 1.02"]}}, "notes_on_the_results": {"doubts": ["So whatever happens over about 5 Å from a core may owe more to the cell than to a lone dislocation.", "A harder search, from another seed, found a form whose core energy in r²SCAN is 0.015 eV/Å (4%) below the lowest here."]}, "run_times": ["r²SCAN relaxations of a clean dipole's atoms and cell, in the DFT code, 5 runs (280 atoms): 66 to 191 s each on one H200.", "r²SCAN single point of a clean dipole, with a search for lower electronic states, in the DFT code (280 atoms): 39 s on one H200.", "HSE06 single point of a clean dipole, with a search for lower electronic states, in the DFT code (280 atoms): 54 s on one H100.", "dielectric-dependent r²SCAN hybrid single point of a clean dipole, with a search for lower electronic states, in the DFT code (280 atoms): 77 s on one H200.", "a search for other forms of the cores, with the learned potential PET-MAD, 2 runs (280 atoms): 437 to 529 s each on 16 vCPUs (AMD EPYC).", "r²SCAN single point of the perfect supercell, with a search for lower electronic states, in the DFT code (280 atoms): 26 s on one H200.", "HSE06 single point of the perfect supercell, with a search for lower electronic states, in the DFT code (280 atoms): 36 s on one H200.", "dielectric-dependent r²SCAN hybrid single point of the perfect supercell, with a search for lower electronic states, in the DFT code (280 atoms): 54 s on one H200."]}